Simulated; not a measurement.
{"formula": "CsP2AtO8", "space_group": "C2/m", "property": "relaxed structure and formation energy", "method": {"name": "r²SCAN", "program": "our DFT code", "known_error": "On oxides and halides in our tests, it missed measured formation enthalpies by 0.07 eV per atom and volumes by 1% on average."}, "notes": ["A learned potential took the relaxation's first steps, and DFT finished it. No distortion of lower symmetry was looked for, except any that an order of spins or orbitals brings, so the crystal may be unstable against one.", "The values with spin–orbit coupling rest on a further run, with no atom moved. All the others leave it out. In our tests on six compounds, our DFT code and VASP differed by 0.01 eV per atom on average in the coupling's effect on the formation energy.", "The hull is built from a list of measured and predicted phases of these elements, in the same method. Most of those were relaxed by a learned potential and then loosely by DFT, which in a few left the potential's cell as it was.", "A label such as O1 counts that element's sites, in the structure's order.", "Our list of phases has no other structure of this formula, so none was compared.", "Nearly all the compounds of At from which the hull is built are copies of like elements' compounds, so a missing competing phase is likelier than usual.", "Spin–orbit coupling, left out unless a result names it, is strong in At. In our r²SCAN tests it raised four astatides' formation energies by 0.2 eV per At atom, lowered KAtF₄'s by as much, and narrowed the astatides' gaps by up to 0.9 eV.", "Astatine has no stable isotope, so this crystal is radioactive.", "The gap in r²SCAN is typically 20 to 30% too narrow, by our tests.", "With spin–orbit coupling a gap in r²SCAN is usually too narrow, so it needn't be nearer the real one than the gap without."], "structure": {"cell": {"a": 8.474, "b": 5.417, "c": 9.023, "beta": 95.99}, "sites": [["Cs", "2a", 0, 0, 0], ["P", "4i", 0.3754, 0, 0.6923], ["At", "2c", 0, 0, 0.5], ["O", "4i", 0.2502, 0, 0.5518], ["O", "4i", 0.3134, 0, 0.8394], ["O", "8j", 0.0173, 0.2682, 0.3273]], "relaxed_in": "r²SCAN", "before_relaxation": {"source": "a guess, made by putting other elements into another crystal's structure, with its cell estimated from like compounds, by learned potentials and a fit to DFT's volumes", "space_group": "C2/m", "cell": {"a": 8.422, "b": 5.351, "c": 9.011, "beta": 95.29}, "sites": [["Cs", "2a", 0, 0, 0], ["P", "4i", 0.3725, 0, 0.6918], ["At", "2c", 0, 0, 0.5], ["O", "4i", 0.2567, 0, 0.5472], ["O", "4i", 0.305, 0, 0.8369], ["O", "8j", 0.0175, 0.2661, 0.321]]}}, "values": {"formation_energy_eV_per_atom": -1.814, "energy_above_hull_meV_per_atom": 0, "band_gap_eV": 3.63, "gap_is_direct": false, "least_direct_gap_eV": 3.73, "density_g_per_cm3": 4.3, "volume_Å3_per_atom": 17.17, "magnetic_order": "none", "formation_energy_with_spin_orbit_eV_per_atom": -1.755, "band_gap_with_spin_orbit_eV": 2.16, "least_direct_gap_with_spin_orbit_eV": 2.21, "dimensions_of_bonding": 3, "is_polar": false, "nearest_neighbours_Å": {"P–O": 1.48, "At–O": 2.12, "Cs–O": 3.16}, "neighbours": {"Cs": "10 O (2 at 3.16, 4 at 3.28 and 4 at 3.38 Å)", "P": "4 O (1 at 1.48 and 3 at 1.57 Å)", "At": "6 O (2 at 2.12 and 4 at 2.15 Å)", "O1": "1 P at 1.57 Å and 1 At at 2.12 Å (P–O–At 139°)", "O2": "1 P at 1.48 Å and 3 Cs (1 at 3.16 and 2 at 3.38 Å)", "O3": "1 P at 1.57 Å, 1 At at 2.15 Å (P–O–At 135°) and 1 Cs at 3.28 Å"}, "lowest_mixture_of_other_formulas": [{"formula": "Cs2P4O11", "space_group": "P1", "share_of_atoms": 0.708, "formation_energy_eV_per_atom": -2.325, "structure_is_from": "our own calculations"}, {"formula": "At2O5", "space_group": "P2_1/c", "share_of_atoms": 0.292, "formation_energy_eV_per_atom": -0.33, "structure_is_by_analogy": true}], "energy_above_that_mixture_meV_per_atom": -71}, "notes_on_the_results": {"notes": ["Through its 4 O, P shares corners with 3 At. Through its 6 O, At shares corners with 6 P. That count leaves out Cs.", "The formation energy is relative to bcc Cs, black P (measured enthalpies usually start from red P or else from white P, which lies higher), solid At₂ (a calculated form, as the solid has never been made) and O₂ molecules.", "The relaxed crystal is itself among the listed phases, one built by analogy with a form of CsP₂IO₈.", "No moments survive from a start with parallel spins.", "The band gap is indirect, from a point near k = (0, 0.32, 0.5) to the zone-boundary point k = (1, 0, −0.5). The least direct gap lies at the zone-boundary point k = (0, 0, 0.5). Here k is in the reciprocal axes of the conventional cell."]}, "run_times": {"relaxation_and_ground_state": ["The learned potential PET-MAD, first guess at the structure, which DFT may not use (12 atoms): 10 s on 4 vCPUs (AMD EPYC).", "Our DFT code, r²SCAN single point, 3 runs (12 atoms): from 5 s (36 k-points) to 17 s (50 k-points, spin-polarised) on 4 vCPUs (AMD EPYC), summing to 37 s.", "Our DFT code, r²SCAN relaxation (12 atoms, 50 k-points, 10 steps): 46 s on 4 vCPUs (AMD EPYC).", "Our DFT code, r²SCAN single point with band energies (12 atoms, 50 k-points, bands at 80 k-points): 9 s on 16 vCPUs (Intel Xeon).", "Our DFT code, r²SCAN single point with band energies, 2 runs (12 atoms, 50 k-points): 8 s (bands at 15 k-points) and 16 s (bands at 19 k-points) on 4 vCPUs.", "Our DFT code, r²SCAN+SOC single point with band energies, 2 runs (12 atoms, 36 k-points): 24 s (bands at 11 k-points) and 2.8 min (with a search for the band edges over many further k-points) on 16 vCPUs (Intel Xeon).", "Together these used 61 vCPU-minutes."]}}